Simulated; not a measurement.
{"formula": "HfNbAl6", "space_group": "P4/mmm", "property": "plasma frequency and Fermi velocity", "method": {"name": "r²SCAN", "program": "The DFT code and BoltzTraP2 26.3.1", "known_error": "In our tests on 28 metals, its plasma frequencies missed the measured ones by 13% in the median and were mostly too high, most of all in the magnets Fe and FeSn, at 1.7 and 2.6 times the measured."}, "notes": ["BoltzTraP2 interpolated the bands from 164 irreducible k-points. The sums over the Fermi surface are at 300 K, without spin–orbit coupling. The plasma frequency is Drude's, unscreened. All electrons are taken to have one mean free path λ, which isn't calculated. Correlations that make electrons heavier are left out."], "values": {"plasma_frequency_eV": 2.99, "rms_fermi_velocity_1e5_m_per_s": 5.04, "resistivity_times_mean_free_path_1e-16_ohm_m2": 29.9, "lowest_plasma_frequency_eV": 2.56, "highest_plasma_frequency_eV": 3.18, "resistivity_times_mean_free_path_along_best_axis_1e-16_ohm_m2": 27.1, "resistivity_times_mean_free_path_along_worst_axis_1e-16_ohm_m2": 37.5}, "structure": {"cell": {"a": 3.872, "c": 8.739}, "sites": [["Hf", "1a", 0, 0, 0], ["Nb", "1d", 0.5, 0.5, 0.5], ["Al", "1b", 0, 0, 0.5], ["Al", "1c", 0.5, 0.5, 0], ["Al", "4i", 0, 0.5, 0.2543]], "relaxed_in": "r²SCAN", "starting_structure": "a guess, made by putting other elements into a structure that a learned potential had relaxed, and scaling its cell"}, "ground_state": {"method": "r²SCAN", "program": "dft", "energy_above_hull_meV_per_atom": 13, "magnetic_order": "none"}, "notes_on_the_results": {"notes": ["The plasma frequency is 3.18 eV in the ab plane and 2.56 along c, with a root mean square of 2.99. On their own k-mesh, these sums have 0.22 states per eV and atom at the Fermi level.", "The resistivity times λ is 27.1 × 10⁻¹⁶ Ω m² in the ab plane and 37.5 along c, with a harmonic mean of 29.9."]}, "run_times": {"this_property": ["r²SCAN single point with band energies, 2 runs (8 atoms, 384 k-points): 12 s (bands at 72 k-points) and 14 s (bands at 164 k-points) on 4 vCPUs (AMD EPYC).", "r²SCAN single point with band energies (8 atoms, 384 k-points, bands at 320 k-points): 8 s on 16 vCPUs (AMD EPYC).", "BoltzTraP2, band interpolation and Boltzmann transport, 2 runs (8 atoms, 4 bands): 4 s (72 irreducible k-points) and 4 s (164 irreducible k-points) on 4 vCPUs (AMD EPYC).", "Together these used 4.4 vCPU-minutes."]}}